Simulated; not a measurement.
{"series": "Ordered monolayers: R–PO(OH)₂ → RPO₃H* + H*; bare tetragonal SrTiO₃(001), TiO₂-ended; 4.95 molecules per nm²", "what_changes": "the tail", "about": "These values are gathered from the members' own records, and the series may have further members that aren't given here. A pair of members is compared in the methods that have both. The methods disagree on it if two put it in opposite orders, each by more than any stated margin, and it's otherwise too close to tell if one is within that margin. Signs are counted likewise. A percentage is null where the mean size is within the margin. Agreement between methods doesn't show that they're right.", "quantities": [{"quantity": "the energy of the equation, per molecule, in eV", "methods_and_checks": ["Plane-wave PAW DFT in VASP 6.6.1, at 0 K with no vibrations. rev-vdW-DF2 relaxed the structures, and r²SCAN+rVV10, optB88-vdW and BEEF-vdW are single points on those. These calculations missed our marks against measured monolayers, as their changes of work function are off by 69 to 87%, mostly too negative, and their energies are unchecked. A second, harder search of 55 random layers found a packing over 0.1 eV lower for 3 of them, by up to 0.3 eV (16%). It moved their changes of work function, which depend strongly on the packing, by about 0.14 eV (12%) on average, and by up to 1.6 eV."], "members": [{"member": "R = butyl", "note": "A proton has passed between the cell's heads, which hold 0 and 1 and 2 acidic H, so the equation gives only their average form.", "rev-vdW-DF2": -2.68, "r²SCAN+rVV10": -2.97, "optB88-vdW": -2.97, "BEEF-vdW": -2.09}, {"member": "R = phenyl", "note": "Not every molecule has a bond to the face, going by distances. Protons moved as it relaxed. In each cell the molecules have given 2 to the face, where by the equation they give 3. The values are of the relaxed structure.", "rev-vdW-DF2": -2.65, "r²SCAN+rVV10": -2.96, "optB88-vdW": -2.96, "BEEF-vdW": -2.03}, {"member": "R = octyl", "note": "A proton has passed between the cell's heads, which hold 0 and 1 and 2 acidic H, so the equation gives only their average form.", "rev-vdW-DF2": -3.04, "r²SCAN+rVV10": -3.33, "optB88-vdW": -3.47, "BEEF-vdW": -2.37}, {"member": "R = dodecyl", "note": "A proton has passed between the cell's heads, which hold 0 and 1 and 2 acidic H, so the equation gives only their average form.", "rev-vdW-DF2": -3.39, "r²SCAN+rVV10": -3.68, "optB88-vdW": -3.96, "BEEF-vdW": -2.63}, {"member": "R = octadecyl", "rev-vdW-DF2": -3.84, "r²SCAN+rVV10": -4.15, "optB88-vdW": -4.63, "BEEF-vdW": -2.95}], "agreement": {"margin": 0.1, "all methods": {"on_each_member's_sign": {"agree": 5, "disagree": 0}, "on_each_pair's_order": {"agree": 9, "disagree": 0, "too_close_to_tell": 1}}, "r²SCAN+rVV10 against rev-vdW-DF2": {"on_each_member's_sign": {"agree": 5, "disagree": 0}, "on_each_pair's_order": {"agree": 9, "disagree": 0, "too_close_to_tell": 1}, "mean_difference": -0.298, "mean_absolute_difference_as_percent_of_the_mean_size": 9.6, "mean_absolute_difference_in_changes_between_members_as_percent_of_their_mean_size": 1.9}, "optB88-vdW against rev-vdW-DF2": {"on_each_member's_sign": {"agree": 5, "disagree": 0}, "on_each_pair's_order": {"agree": 9, "disagree": 0, "too_close_to_tell": 1}, "mean_difference": -0.478, "mean_absolute_difference_as_percent_of_the_mean_size": 15.3, "mean_absolute_difference_in_changes_between_members_as_percent_of_their_mean_size": 40.8}, "BEEF-vdW against rev-vdW-DF2": {"on_each_member's_sign": {"agree": 5, "disagree": 0}, "on_each_pair's_order": {"agree": 9, "disagree": 0, "too_close_to_tell": 1}, "mean_difference": 0.706, "mean_absolute_difference_as_percent_of_the_mean_size": 22.6, "mean_absolute_difference_in_changes_between_members_as_percent_of_their_mean_size": 23.9}}}, {"quantity": "the change of work function, in eV", "methods_and_checks": ["Plane-wave PAW DFT in VASP 6.6.1, at 0 K with no vibrations. rev-vdW-DF2 relaxed the structures, and r²SCAN+rVV10, optB88-vdW and BEEF-vdW are single points on those. These calculations missed our marks against measured monolayers, as their changes of work function are off by 69 to 87%, mostly too negative, and their energies are unchecked. A second, harder search of 55 random layers found a packing over 0.1 eV lower for 3 of them, by up to 0.3 eV (16%). It moved their changes of work function, which depend strongly on the packing, by about 0.14 eV (12%) on average, and by up to 1.6 eV."], "members": [{"member": "R = butyl", "note": "A proton has passed between the cell's heads, which hold 0 and 1 and 2 acidic H, so the equation gives only their average form.", "rev-vdW-DF2": -0.83, "r²SCAN+rVV10": -0.72, "optB88-vdW": -0.82, "BEEF-vdW": -0.74}, {"member": "R = phenyl", "note": "Not every molecule has a bond to the face, going by distances. Protons moved as it relaxed. In each cell the molecules have given 2 to the face, where by the equation they give 3. The values are of the relaxed structure.", "rev-vdW-DF2": -1.11, "r²SCAN+rVV10": -1.04, "optB88-vdW": -1.11, "BEEF-vdW": -1.05}, {"member": "R = octyl", "note": "A proton has passed between the cell's heads, which hold 0 and 1 and 2 acidic H, so the equation gives only their average form.", "rev-vdW-DF2": -0.75, "r²SCAN+rVV10": -0.64, "optB88-vdW": -0.74, "BEEF-vdW": -0.65}, {"member": "R = dodecyl", "note": "A proton has passed between the cell's heads, which hold 0 and 1 and 2 acidic H, so the equation gives only their average form.", "rev-vdW-DF2": -0.77, "r²SCAN+rVV10": -0.65, "optB88-vdW": -0.76, "BEEF-vdW": -0.68}, {"member": "R = octadecyl", "rev-vdW-DF2": -0.85, "r²SCAN+rVV10": -0.73, "optB88-vdW": -0.84, "BEEF-vdW": -0.75}], "agreement": {"margin": 0.3, "all methods": {"on_each_member's_sign": {"agree": 5, "disagree": 0}, "on_each_pair's_order": {"agree": 2, "disagree": 0, "too_close_to_tell": 8}}, "r²SCAN+rVV10 against rev-vdW-DF2": {"on_each_member's_sign": {"agree": 5, "disagree": 0}, "on_each_pair's_order": {"agree": 2, "disagree": 0, "too_close_to_tell": 8}, "mean_difference": 0.106, "mean_absolute_difference_as_percent_of_the_mean_size": 12.3, "mean_absolute_difference_in_changes_between_members_as_percent_of_their_mean_size": null}, "optB88-vdW against rev-vdW-DF2": {"on_each_member's_sign": {"agree": 5, "disagree": 0}, "on_each_pair's_order": {"agree": 2, "disagree": 0, "too_close_to_tell": 8}, "mean_difference": 0.008, "mean_absolute_difference_as_percent_of_the_mean_size": 0.9, "mean_absolute_difference_in_changes_between_members_as_percent_of_their_mean_size": null}, "BEEF-vdW against rev-vdW-DF2": {"on_each_member's_sign": {"agree": 5, "disagree": 0}, "on_each_pair's_order": {"agree": 2, "disagree": 0, "too_close_to_tell": 8}, "mean_difference": 0.088, "mean_absolute_difference_as_percent_of_the_mean_size": 10.2, "mean_absolute_difference_in_changes_between_members_as_percent_of_their_mean_size": null}}}]}